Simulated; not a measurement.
{"material": "P6₃/mmc Hf(0001) on P-1 Mg₂V₂O₇(001)", "family": "metals on semiconductors and insulators", "design": {"substrate": "Mg2V2O7", "film": "Hf", "fit": 1}, "method": "One abrupt interface between two stoichiometric slabs in vacuum, at 0 K, with the film strained to the substrate. Indices are on the axes of each space group's standard setting. Each crystal was relaxed beforehand in r²SCAN+rVV10 in VASP. The learned potential PET-MAD ranked its faces and endings, and with D3 chose the arrangement, and but for magnetic metals and some other magnets set the film's thinning and inner displacements and each slab's far face, which DFT holds as they are. r²SCAN+rVV10 in our DFT code (PAW, 480 eV, dipole correction) relaxed up to 6 Å on each side of the interface, and the same atoms of each slab alone, for up to three pairs of endings. The values are those of the pair with the highest work of separation less the cost of its two cuts, which is the potential's less what the bare slabs gain in DFT. Band edges are those of the unstrained bulk crystals in HSE06, plus any spin–orbit shift from r²SCAN in VASP, lined up by the atoms' potentials in each slab's middle, and followed to the interface along any field there.", "check_against_measurements": {"summary": "The barriers were compared with published measurements on 249 pairs, whatever face was measured and with a pair's two barriers related by its measured gap, and were 0.45 eV off for electrons and 0.53 for holes (root mean square), with the largest misses on wide gaps. Their differences between two substrates under one metal beat predicting none, though for electrons only narrowly without the gaps of over 5 eV, but those between two metals on one substrate didn't: they were 0.44 eV off against 0.38, though 70% of those measured at 0.2 eV or more had the right sign. The works were compared with those of 62 pairs, mostly from liquid drops on ceramics or glass and then raised by 28% (the median by which the solid metals' calculated surface energies exceed their liquids' measured surface tensions), and were 0.76 J/m² too high on average, most of all on nitrides, SiC and diamond, and their differences were worse than predicting none (1.04 against 0.54 J/m²). The dipole is unchecked. Where two metals' barriers were calculated to differ by 0.65 eV or more, the measured difference was typically a third of that, so a ranking of metals is the calculation's, and may not hold in real contacts. The 25 electron barriers that were calculated at 0.6 eV or less, with 1.5 eV or more for holes, were 0.5 eV too low on average. About a fifth of the library was added after this comparison: most of its magnets, ordered alloys and semimetals, every crystal of over 24 atoms, and those with Pr, Nd or a noble gas. Eleven electron barriers with those metals, seven of them Cr's, were then 0.77 eV off, or 0.43 without Cr on BN, which was 2.2 eV too low. Three more were stopped unfinished.", "properties": {"electron barrier": {"bar": "missed, with an error in a change of substrate of 0.63 eV, against a bar of 0.40 and 1.31 for predicting no change", "least_change_taken_as_resolved": "0.65 eV"}, "hole barrier": {"bar": "missed, with an error in a change of substrate of 0.80 eV, against a bar of 0.40 and 1.71 for predicting no change", "least_change_taken_as_resolved": "0.8 eV"}}, "failed": {"a barrier's change between two metals on one substrate": "an error of 0.44 eV, against a bar of 0.40 and 0.38 for predicting no change", "work of separation": "an error in a change of 1.04 J/m², against a bar of 0.45 and 0.54 for predicting no change"}}, "known_limit": "Against measurements of liquid metals on crystals with a gap, this method's works of separation did worse than predicting no change. They are those of ideal, clean faces, and can be many times the measured ones, above all on diamond, SiC and nitrides.", "warnings": ["Nothing tests how far the two crystals would react in time, or whether this interface could be grown. Other faces, endings or oxygen contents can give very different values."], "caution": "Some of these results are doubtful; see the notes after them.", "substrate": {"formula": "Mg2V2O7", "space_group": "P-1", "lattice_lengths_A": [4.923, 5.367, 10.513], "face": "(001)", "cells_in_the_ending": 1, "outer_planes_before_relaxing": "O₂, Mg at 0.4 Å, V at 0.9 Å, O₂ at 1.8 Å", "on_the_relaxed_bare_face": "each element's outermost atom lies at a depth of 0.0 Å for O, 0.6 Å for Mg and 1.0 Å for V", "hse06_gap_eV": 4.22, "r2scan_rvv10_gap_without_spin_orbit_coupling_eV": 3.02, "spin_orbit_coupling_included": false, "bare_ionisation_energy_eV": 8.21, "bare_electron_affinity_eV": 3.99}, "film": {"formula": "Hf", "space_group": "P6_3/mmc", "lattice_lengths_A": [3.183, 3.183, 5.022], "face": "(0001)", "cells_in_the_ending": 1, "outer_planes_before_relaxing": "Hf, Hf at 2.5 Å", "note": "The lattice lengths are the unstrained crystal's, and the bare levels the strained film's.", "bare_work_function_eV": 4.62}, "fit": "9 cells of Hf(0001) on 3 of Mg₂V₂O₇(001), with [1-100] along [010], in 78.4 Å² and 177 atoms; the film is strained by +2.7% and −3.3% in the plane and −0.2% along its normal", "values": {"electron_barrier_eV": 0.34, "hole_barrier_eV": 3.88, "work_of_separation_J_per_m2": 3.32, "shortest_distance_across_A": 2.06, "interface_dipole_eV": 0.29}, "standard_errors": {"electron_barrier_eV": 0.2, "hole_barrier_eV": 0.2, "interface_dipole_eV": 0.2}, "definitions": {"electron_barrier_eV": "The substrate's conduction edge less the Fermi level.", "hole_barrier_eV": "The Fermi level less the substrate's valence edge.", "work_of_separation_J_per_m2": "The energy to part the interface into two relaxed slabs, with the film still strained.", "shortest_distance_across_A": "The shortest distance between an atom of the substrate and one of the film.", "interface_dipole_eV": "How far joining raises the film's levels against the substrate's, from where a common vacuum level puts them.", "standard_errors": "Rough allowances for tied endings, a field in a slab, charge in r²SCAN's bands or a semimetal's gap on the k-mesh. They aren't statistical, and leave out the method's own error."}, "search": ["the learned potential PET-MAD, with D3's dispersion, relaxed 32 placings, and has a work of separation of 3.35 J/m² for this one", "Mg₂V₂O₇ ends, before relaxing and in one cell of its face, in O₂, Mg at 0.4 Å, V at 0.9 Å, O₂ at 1.8 Å", "Hf ends, before relaxing and in one cell of its face, in Hf, Hf at 2.5 Å"], "other_endings": [], "bonding": "shortest distance across 2.06 Å (Hf–O, the film's atom first); contacts within 1.17 times their covalent radii and 0.7 Å of both atoms' shortest: Hf–O 26.8 per nm² at 2.06–2.37 Å, Hf–V 2.6 per nm² at 2.65–2.77 Å", "structure": {"cell_A": [[-0.784, 5.309, 0.0], [-14.769, 0.0, 0.0], [0.0, 0.0, 44.8]], "symbols": "O O Mg V O O O V Mg O O O O Mg V O O O V Mg O O O O Mg V O O O V Mg O O O O Mg V O O O V Mg O O O O Mg V O O O V Mg O O O O Mg V O O O V Mg O O O O Mg V O O O V Mg O O O O Mg V O O O V Mg O O O O Mg V O O O V Mg O O O O Mg V O O O V Mg O O O O Mg V O O O V Mg O O O O Mg V O O O V Mg O O Hf Hf Hf Hf Hf Hf Hf Hf Hf Hf Hf Hf Hf Hf Hf Hf Hf Hf Hf Hf Hf Hf Hf Hf Hf Hf Hf Hf Hf Hf Hf Hf Hf Hf Hf Hf Hf Hf Hf Hf Hf Hf Hf Hf Hf", "substrate_atoms": 132, "positions_from_the_learned_potential_A": [[-7.21, 3.11, 7.12], [-8.87, 0.85, 7.39], [-5.82, 4.48, 7.7], [-8.3, 2.27, 8.08], [-9.57, 3.26, 8.66], [-6.97, 5.15, 9.07], [-7.61, 2.03, 9.75], [-6.64, 0.67, 10.4], [-9.11, 3.04, 10.89], [-5.25, 1.28, 11.17], [-8.37, 4.9, 11.33], [-5.66, 3.85, 12.16], [-7.93, 2.14, 12.41], [-9.0, 0.38, 12.62], [-6.58, 2.86, 13.18], [-5.53, 1.56, 13.88], [-7.08, 3.76, 14.46], [-9.46, 5.25, 14.63], [-9.76, 1.02, 15.43], [-8.28, 4.24, 15.94], [-8.97, 2.35, 16.11], [-6.27, 0.57, 16.36], [-9.61, 5.25, 17.2], [-6.9, 3.48, 17.45], [-7.59, 1.58, 17.62], [-6.12, 4.8, 18.13], [-6.41, 0.57, 18.93], [-8.8, 2.06, 19.11], [-10.35, 4.26, 19.69], [-9.3, 2.97, 20.38], [-6.09, 0.13, 20.94], [-7.97, 3.72, 21.16], [-5.28, 1.92, 21.37], [-7.65, 0.98, 22.27], [-5.71, 4.48, 22.31], [-6.8, 2.76, 22.42], [-8.63, 0.14, 23.39], [-8.32, 4.46, 24.24], [-9.53, 0.93, 24.78], [-6.28, 2.62, 24.3], [-6.82, 3.99, 25.26], [-4.63, 1.9, 24.95], [-6.36, 0.41, 26.52], [-7.99, 2.97, 26.48], [-2.29, 3.11, 7.12], [-3.95, 0.85, 7.39], [-0.89, 4.48, 7.7], [-3.37, 2.27, 8.08], [-4.64, 3.26, 8.66], [-2.04, 5.15, 9.07], [-2.68, 2.03, 9.75], [-1.72, 0.67, 10.4], [-4.19, 3.04, 10.89], [-0.33, 1.28, 11.17], [-3.45, 4.9, 11.33], [-0.74, 3.85, 12.16], [-3.01, 2.14, 12.41], [-4.08, 0.38, 12.62], [-1.66, 2.86, 13.18], [-0.61, 1.56, 13.88], [-2.16, 3.76, 14.46], [-4.54, 5.25, 14.63], [-4.84, 1.02, 15.43], [-3.36, 4.24, 15.94], [-4.05, 2.35, 16.11], [-1.34, 0.57, 16.36], [-4.69, 5.25, 17.2], [-1.98, 3.48, 17.45], [-2.67, 1.58, 17.62], [-1.19, 4.8, 18.13], [-1.49, 0.57, 18.93], [-3.87, 2.06, 19.11], [-5.42, 4.26, 19.69], [-4.37, 2.97, 20.38], [-1.17, 0.13, 20.94], [-3.04, 3.68, 21.28], [-0.5, 2.01, 21.36], [-2.6, 0.71, 22.62], [-0.72, 4.69, 22.88], [-1.89, 2.67, 22.66], [-4.33, 4.76, 23.27], [-3.44, 3.31, 24.03], [-5.24, 5.22, 24.83], [-1.18, 2.08, 24.47], [-2.11, 3.18, 25.46], [-14.77, 0.57, 24.58], [-0.89, 4.45, 25.99], [-3.29, 4.41, 26.57], [-12.13, 3.11, 7.12], [-13.8, 0.85, 7.39], [-10.74, 4.48, 7.7], [-13.22, 2.27, 8.08], [-14.49, 3.26, 8.66], [-11.89, 5.15, 9.07], [-12.53, 2.03, 9.75], [-11.57, 0.67, 10.4], [-14.03, 3.04, 10.89], [-10.18, 1.28, 11.17], [-13.29, 4.9, 11.33], [-10.58, 3.85, 12.16], [-12.86, 2.14, 12.41], [-13.93, 0.38, 12.62], [-11.5, 2.86, 13.18], [-10.45, 1.56, 13.88], [-12.0, 3.76, 14.46], [-14.38, 5.25, 14.63], [-14.68, 1.02, 15.43], [-13.21, 4.24, 15.94], [-13.9, 2.35, 16.11], [-11.19, 0.57, 16.36], [-14.53, 5.25, 17.2], [-11.83, 3.48, 17.45], [-12.52, 1.58, 17.62], [-11.04, 4.8, 18.13], [-11.34, 0.57, 18.93], [-13.72, 2.06, 19.11], [-15.27, 4.26, 19.69], [-14.22, 2.97, 20.38], [-11.01, 0.13, 20.94], [-12.99, 3.8, 21.34], [-10.18, 1.97, 21.45], [-12.51, 0.98, 21.89], [-10.7, 4.58, 22.61], [-11.71, 2.74, 22.49], [-13.72, 4.95, 22.92], [-12.85, 3.59, 23.94], [-12.78, 0.82, 24.38], [-10.89, 3.3, 25.79], [-12.63, 2.4, 25.52], [-11.93, 5.03, 25.05], [-13.12, 4.33, 26.6], [-14.18, 1.58, 26.52], [-5.09, 5.15, 37.68], [-6.53, 4.03, 35.26], [-5.13, 5.13, 32.7], [-6.47, 4.05, 30.09], [-5.13, 5.12, 27.15], [-3.1, 2.79, 37.68], [-4.54, 1.67, 35.26], [-3.14, 2.77, 32.7], [-4.63, 1.6, 30.19], [-3.23, 2.65, 27.83], [-14.67, 3.38, 37.68], [-1.34, 2.26, 35.26], [-14.71, 3.36, 32.7], [-1.32, 2.22, 30.15], [-14.7, 3.34, 27.6], [-1.11, 0.43, 37.68], [-3.33, 4.62, 35.26], [-1.15, 0.41, 32.7], [-3.37, 4.67, 30.19], [-1.11, 0.44, 27.47], [-11.48, 3.97, 37.68], [-12.92, 2.85, 35.26], [-11.52, 3.95, 32.7], [-12.96, 2.88, 30.22], [-11.5, 3.81, 27.84], [-12.68, 1.02, 37.68], [-14.91, 5.21, 35.26], [-12.72, 1.0, 32.7], [-14.99, 5.16, 30.12], [-12.64, 0.87, 27.83], [-8.28, 4.56, 37.68], [-9.72, 3.44, 35.26], [-8.32, 4.54, 32.7], [-9.71, 3.4, 30.21], [-8.36, 4.59, 27.81], [-9.49, 1.61, 37.68], [-10.93, 0.49, 35.26], [-9.53, 1.59, 32.7], [-10.8, 0.52, 30.12], [-9.7, 1.82, 26.65], [-6.29, 2.2, 37.68], [-7.73, 1.08, 35.26], [-6.33, 2.18, 32.7], [-7.75, 1.15, 30.17], [-6.39, 2.18, 27.68]], "relaxed_positions_A": [[-7.21, 3.11, 7.12], [-8.87, 0.85, 7.39], [-5.82, 4.48, 7.7], [-8.3, 2.27, 8.08], [-9.57, 3.26, 8.66], [-6.97, 5.15, 9.07], [-7.61, 2.03, 9.75], [-6.64, 0.67, 10.4], [-9.11, 3.04, 10.89], [-5.25, 1.28, 11.17], [-8.37, 4.9, 11.33], [-5.66, 3.85, 12.16], [-7.93, 2.14, 12.41], [-9.0, 0.38, 12.62], [-6.58, 2.86, 13.18], [-5.53, 1.56, 13.88], [-7.08, 3.76, 14.46], [-9.46, 5.25, 14.63], [-9.76, 1.02, 15.43], [-8.28, 4.24, 15.94], [-8.97, 2.35, 16.11], [-6.27, 0.57, 16.36], [-9.61, 5.25, 17.2], [-6.9, 3.48, 17.45], [-7.59, 1.58, 17.62], [-6.12, 4.8, 18.13], [-6.41, 0.57, 18.93], [-8.8, 2.06, 19.11], [-10.35, 4.26, 19.69], [-9.3, 2.97, 20.38], [-6.09, 0.13, 20.94], [-7.97, 3.72, 21.15], [-5.3, 1.93, 21.37], [-7.65, 0.98, 22.3], [-5.71, 4.49, 22.31], [-6.81, 2.77, 22.44], [-8.62, 0.09, 23.39], [-8.33, 4.34, 24.15], [-9.49, 0.91, 24.78], [-6.22, 2.64, 24.31], [-6.79, 4.0, 25.25], [-4.57, 1.88, 24.89], [-6.39, 0.37, 26.49], [-8.03, 3.05, 26.45], [-2.29, 3.11, 7.12], [-3.95, 0.85, 7.39], [-0.89, 4.48, 7.7], [-3.37, 2.27, 8.08], [-4.64, 3.26, 8.66], [-2.04, 5.15, 9.07], [-2.68, 2.03, 9.75], [-1.72, 0.67, 10.4], [-4.19, 3.04, 10.89], [-0.33, 1.28, 11.17], [-3.45, 4.9, 11.33], [-0.74, 3.85, 12.16], [-3.01, 2.14, 12.41], [-4.08, 0.38, 12.62], [-1.66, 2.86, 13.18], [-0.61, 1.56, 13.88], [-2.16, 3.76, 14.46], [-4.54, 5.25, 14.63], [-4.84, 1.02, 15.43], [-3.36, 4.24, 15.94], [-4.05, 2.35, 16.11], [-1.34, 0.57, 16.36], [-4.69, 5.25, 17.2], [-1.98, 3.48, 17.45], [-2.67, 1.58, 17.62], [-1.19, 4.8, 18.13], [-1.49, 0.57, 18.93], [-3.87, 2.06, 19.11], [-5.42, 4.26, 19.69], [-4.37, 2.97, 20.38], [-1.17, 0.13, 20.94], [-3.05, 3.69, 21.3], [-0.5, 2.0, 21.38], [-2.6, 0.75, 22.66], [-0.74, 4.68, 22.86], [-1.86, 2.71, 22.69], [-4.33, 4.77, 23.26], [-3.4, 3.34, 24.05], [-5.25, 5.21, 24.83], [-1.17, 2.06, 24.54], [-2.13, 3.19, 25.48], [-14.76, 0.56, 24.56], [-0.91, 4.47, 25.98], [-3.3, 4.46, 26.68], [-12.13, 3.11, 7.12], [-13.8, 0.85, 7.39], [-10.74, 4.48, 7.7], [-13.22, 2.27, 8.08], [-14.49, 3.26, 8.66], [-11.89, 5.15, 9.07], [-12.53, 2.03, 9.75], [-11.57, 0.67, 10.4], [-14.03, 3.04, 10.89], [-10.18, 1.28, 11.17], [-13.29, 4.9, 11.33], [-10.58, 3.85, 12.16], [-12.86, 2.14, 12.41], [-13.93, 0.38, 12.62], [-11.5, 2.86, 13.18], [-10.45, 1.56, 13.88], [-12.0, 3.76, 14.46], [-14.38, 5.25, 14.63], [-14.68, 1.02, 15.43], [-13.21, 4.24, 15.94], [-13.9, 2.35, 16.11], [-11.19, 0.57, 16.36], [-14.53, 5.25, 17.2], [-11.83, 3.48, 17.45], [-12.52, 1.58, 17.62], [-11.04, 4.8, 18.13], [-11.34, 0.57, 18.93], [-13.72, 2.06, 19.11], [-15.27, 4.26, 19.69], [-14.22, 2.97, 20.38], [-11.01, 0.13, 20.94], [-12.98, 3.8, 21.34], [-10.19, 1.97, 21.44], [-12.52, 0.97, 21.86], [-10.7, 4.58, 22.57], [-11.71, 2.73, 22.49], [-13.73, 4.95, 22.89], [-12.84, 3.63, 23.92], [-12.78, 0.86, 24.35], [-10.88, 3.33, 25.78], [-12.66, 2.46, 25.53], [-11.97, 5.07, 25.05], [-13.13, 4.35, 26.54], [-14.17, 1.59, 26.51], [-5.07, 5.17, 37.64], [-6.5, 4.05, 35.22], [-5.1, 5.15, 32.66], [-6.43, 4.06, 30.06], [-5.17, 5.15, 27.2], [-3.08, 2.81, 37.64], [-4.52, 1.69, 35.22], [-3.11, 2.79, 32.66], [-4.66, 1.63, 30.15], [-3.27, 2.65, 27.81], [-14.65, 3.4, 37.64], [-1.32, 2.28, 35.22], [-14.69, 3.38, 32.66], [-1.3, 2.26, 30.16], [-14.67, 3.38, 27.61], [-1.09, 0.45, 37.64], [-3.31, 4.64, 35.22], [-1.13, 0.43, 32.66], [-3.35, 4.75, 30.2], [-1.09, 0.51, 27.42], [-11.46, 3.99, 37.64], [-12.89, 2.87, 35.22], [-11.49, 3.97, 32.66], [-12.96, 2.92, 30.23], [-11.53, 3.83, 27.83], [-12.66, 1.04, 37.64], [-14.88, 5.23, 35.22], [-12.7, 1.02, 32.66], [-15.02, 5.2, 30.11], [-12.63, 0.92, 27.84], [-8.26, 4.58, 37.64], [-9.7, 3.46, 35.22], [-8.3, 4.56, 32.66], [-9.76, 3.38, 30.21], [-8.41, 4.62, 27.82], [-9.47, 1.63, 37.64], [-10.9, 0.51, 35.22], [-9.5, 1.61, 32.66], [-10.77, 0.51, 30.13], [-9.71, 1.85, 26.61], [-6.27, 2.22, 37.64], [-7.71, 1.1, 35.22], [-6.31, 2.2, 32.66], [-7.7, 1.2, 30.18], [-6.45, 2.18, 27.59]], "largest_force_eV_per_A": 0.025}, "notes_on_the_results": {"warnings": ["The Fermi level has reached r²SCAN's own conduction band, whose carriers hold it back, so the barriers are less sure. The edges are read just behind the relaxed atoms.", "The joined cell has rearranged, moving an atom of Mg in Mg₂V₂O₇ by 2.1 Å, and another search could end elsewhere.", "The crystals have begun to react or mix, and the values include that. These atoms have lost at least half of their shortest bonds to their own crystal, and are bonded to the other: 1 O of Mg₂V₂O₇ (from V to Hf)."]}, "run_times": ["structure search with the learned potential PET-MAD and D3 (177 atoms): 926 s on 16 vCPUs (AMD EPYC).", "r²SCAN+rVV10 potentials and edges of a bulk crystal in our DFT code (22 atoms): 8 s on 16 vCPUs (AMD EPYC).", "HSE06 band edges of a bulk crystal in our DFT code (22 atoms): 21 s on 16 vCPUs (Intel Xeon).", "r²SCAN+rVV10 relaxation of a slab in our DFT code, 3 runs (45 to 177 atoms): 154 to 2,228 s each on 16 vCPUs (Intel Xeon).", "r²SCAN+rVV10 single point of a slab in our DFT code, 3 runs (45 to 177 atoms): 140 to 542 s each on 16 vCPUs (Intel Xeon)."]}